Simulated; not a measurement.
{"formula": "MoGa3", "space_group": "C2/m", "property": "plasma frequency and Fermi velocity", "method": {"name": "r²SCAN", "program": "The DFT code and BoltzTraP2 26.3.1", "known_error": "In our tests on 28 metals, its plasma frequencies missed the measured ones by 13% in the median and were mostly too high, most of all in the magnets Fe and FeSn, at 1.7 and 2.6 times the measured."}, "notes": ["BoltzTraP2 interpolated the bands from 1968 irreducible k-points. The sums over the Fermi surface are at 300 K, without spin–orbit coupling. The plasma frequency is Drude's, unscreened. All electrons are taken to have one mean free path λ, which isn't calculated. Correlations that make electrons heavier are left out."], "caution": "Some of these results are doubtful; see the notes after them.", "values": {"plasma_frequency_eV": 0.51, "rms_fermi_velocity_1e5_m_per_s": 2.46, "resistivity_times_mean_free_path_1e-16_ohm_m2": 554, "lowest_plasma_frequency_eV": 0.42, "highest_plasma_frequency_eV": 0.62, "resistivity_times_mean_free_path_along_best_axis_1e-16_ohm_m2": 437, "resistivity_times_mean_free_path_along_worst_axis_1e-16_ohm_m2": 898}, "structure": {"cell": {"a": 16.3, "b": 3.586, "c": 8.44, "beta": 100.87}, "sites": [["Mo", "4i", 0.0733, 0, 0.1835], ["Mo", "4i", 0.3038, 0, 0.2697], ["Ga", "4i", 0.067, 0, 0.6979], ["Ga", "4i", 0.1884, 0, 0.4826], ["Ga", "4i", 0.1893, 0, 0.9752], ["Ga", "4i", 0.3129, 0, 0.7753], ["Ga", "4i", 0.4335, 0, 0.5658], ["Ga", "4i", 0.4387, 0, 0.0766]], "relaxed_in": "r²SCAN", "starting_structure": "a guess, made by putting other elements into another crystal's structure, and relaxing or resizing it with learned potentials"}, "ground_state": {"method": "r²SCAN", "program": "dft", "energy_above_hull_meV_per_atom": 38, "magnetic_order": "none"}, "notes_on_the_results": {"notes": ["The plasma frequency is 0.62 eV at 23° from [101], 0.46 along b and 0.42 at 13° from [10−1], with a root mean square of 0.51. On their own k-mesh, these sums have 0.025 states per eV and atom at the Fermi level.", "The resistivity times λ is 437 × 10⁻¹⁶ Ω m² at 21° from [101], 497 along b and 898 at 15° from [10−1], with a harmonic mean of 554.", "In this method it has few carriers, whose number rests on a slight overlap of the bands, so these figures are only rough.", "The remaining notes are on the crystal's structure and ground state.", "The ground state's bands, in r²SCAN, touch or overlap only slightly, and that functional can close a real gap."]}, "run_times": {"this_property": ["r²SCAN single point with band energies, 8 runs (16 atoms, 192 k-points): from 22 s (bands at 104 k-points) to 69 s (bands at 984 k-points) on 16 vCPUs (Intel Xeon), summing to 6.0 min.", "BoltzTraP2, band interpolation and Boltzmann transport, 4 runs (16 atoms, 6 bands): from 2 s (104 irreducible k-points) to 15 s (1,968 irreducible k-points) on 4 vCPUs (Intel Xeon), summing to 25 s.", "Together these used 98 vCPU-minutes."]}}